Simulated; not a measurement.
{"reaction": "MoCl5 + CH3CH2OH → Mo(CH3CH2O)Cl4 + HCl", "what": "Protolysis in the gas: the CH3CH2O of CH3CH2OH takes the place of Cl on Mo, and that leaves with its H.", "about": "One reaction of two uncharged molecules in the gas. The first is a precursor for atomic layer or chemical vapour deposition, a fragment of one or the product of its earlier exchanges, and the other a co-reactant, etchant, by-product or radical that it may meet. Such reactions run where doses overlap, and are only analogues of those on a surface. The reaction was listed by rule, so the same pair may react faster in another way, and its molecules may never have been made. Each is taken as a monomer, though some, such as BH3 and many of Al's, dimerise. Formulas show which atoms are joined, and no multiple bonds.", "method": {"program": "PySCF 2.15.1, in Gaussian basis sets with density fitting. Elements beyond Kr have scalar-relativistic core potentials, and lighter ones no relativity.", "search": "The learned potential OrbMol-v2 searched each molecule's shapes, conformers and spins. It sought the path from random guesses with the bonds half made, and by drawing the free molecules together, and followed each saddle down on both sides. Isomers of one complex are taken to interconvert freely.", "structures": "The lowest few forms of each molecule and the lowest path's saddles were relaxed in ωB97X-D3(BJ), in def2-TZVP with def2-SVP on C and H. So were that path's intermediates, and the reactants' complex and the deepest one where the potential binds them by over 34 kJ/mol, in one whole spin. That functional also gave the harmonic vibrations (by finite differences), the dipoles, the Mayer bond orders and the Hirshfeld charges, whose free atoms are spherical, spin-restricted Hartree–Fock ones.", "energies": "Single points on those structures in def2-TZVPD, with no counterpoise correction. ωB97M-V is the main method, and each molecule has the spin that is lowest in it. Open shells are unrestricted, and so is a singlet saddle, pair's complex or molecule with a partly filled d shell, where ωB97X-D3(BJ) finds that lower. Those states were tested for stability only in that functional, from which the others start. The d⁰ molecules of Cr, Ru and Os were tested too, unless a doubt says otherwise, but are taken as open shells only where all four functionals prefer that by 8 kJ/mol or more, since exact exchange favours it. Other singlet molecules are restricted and untested. r²SCAN has no exact exchange, and usually puts barriers too low. Spin–orbit coupling is left out, but for the levels of free O, OH and halogen atoms, which are from separate first-order PBE0 runs in our DFT code.", "CCSD(T)": "On restricted Hartree–Fock orbitals with a frozen core, in def2-TZVPP, plus MP2's change on going to def2-QZVPP. It isn't extrapolated to a complete basis. Transition metals' outer s and p shells, and the d shells of Ga to Br and In to I, are correlated in these valence bases with no counterpoise correction, which overbinds their saddles and complexes (by up to 26 kJ/mol, or 39%, in a few tests in MP2).", "thermal_terms": "Ideal gases at 1 bar, of rigid rotors with unscaled harmonic vibrations, each in one conformer. The entropy of modes under about 100 cm⁻¹ is damped by Grimme's formula. All the methods share these terms.", "rates": "Transition-state theory from the free reactants over each saddle, with Eckart's tunnelling. That is in series with their meeting, as hard spheres 5 Å across, and with the products' parting, by detailed balance with such a meeting (or for a single product, with its falling apart at kT/h). They're forward rates, in the limit of high pressure, with any complex in a steady state. An error of 10 kJ/mol changes one eightfold at 300 °C. The shared entropies' error can be tenfold too, and isn't in the spread."}, "known_errors": ["Against measurements on small molecules, ωB97M-V missed three of our five marks. Its reaction enthalpies are off by 7 kJ/mol on average (8%) in 27 cases with no transition metal, which passed, and by 20 (24%) in 14 with one, which missed. Its 16 rates of abstraction are off threefold on average, which passed. Its 12 other rates are off twentyfold, and their changes between like cases by 106%, which missed. The worst are its only two of transition metals: Ti(NMe2)4 with NH3 is ten million times too slow, for no known reason, and Fe(CO)4 with H2, which changes spin, 20,000 times too fast. Its 20 activation energies are off by 7 kJ/mol (42%), which missed. In that order CCSD(T), which lacks that Ti case, is off by 6%, 16%, elevenfold, eightfold and 21%. Four more cases have no calculated rate. Nearly all the rates are of silanes and germanes, and none is of Mo, W, Ru, Rh or Ir, nor of an exchange between centres, a silylation, an addition to an oxo or a transfer of O.", "In 47 random cases with a rate, most of them small, a separate search from other random starts gave one over ten times higher in 1 (2%), by 300,000 times, and over ten times lower in 2.", "DFT refines only the potential's lowest saddle for a stage, unless that fails. "], "molecules": {"MoCl5": {"spin": "doublet", "reacting_bonds": ["Mo–Cl 2.28 Å, order 1.13"], "charges_e": ["Mo +0.65"], "dipole_D": 1.23, "symmetry_number": 2}, "CH3CH2OH": {"spin": "singlet", "reacting_bonds": ["H–O 0.96 Å, order 0.98"], "dipole_D": 1.66, "symmetry_number": 1}, "Mo(CH3CH2O)Cl4": {"spin": "doublet", "reacting_bonds": ["Mo–O 1.76 Å, order 1.20"], "charges_e": ["Mo +0.72"], "dipole_D": 4.99, "symmetry_number": 1}, "HCl": {"spin": "singlet", "reacting_bonds": ["H–Cl 1.28 Å, order 0.99"], "dipole_D": 1.26, "symmetry_number": 1}}, "reaction_enthalpy_at_298_K_kJ_mol": {"ωB97M-V": -57.2, "PW6B95-D3(BJ)": -46.1, "PBE0-D3(BJ)": -45.6, "r²SCAN-D4": -48.5, "CCSD(T)": -54.7, "range": "11.6 kJ/mol, 23% of their mean size", "signs": "agree"}, "of_which_zero_point_kJ_mol": -10.0, "reaction_entropy_at_298_K_J_mol_K": -20.9, "ωB97M-V_reaction_free_energy_at_1_bar_kJ_mol": {"100 °C": -48.9, "200 °C": -46.1, "300 °C": -43.4, "400 °C": -40.7}, "paths": [{"whole_spin": "doublet", "tries": 176, "path": "The lowest found. A lower one may exist.", "stages": [{"saddle_between": "the reactants' complex and the products' complex, by descents on the potential, whose saddle is like this one", "imaginary_mode_cm-1": "913i", "enthalpy_over_the_free_reactants_at_298_K_kJ_mol": {"ωB97M-V": -6.3, "PW6B95-D3(BJ)": -3.8, "PBE0-D3(BJ)": -9.7, "r²SCAN-D4": -20.2, "range": "16.4 kJ/mol, 164% of their mean size", "signs": "agree"}, "of_which_zero_point_kJ_mol": -8.7, "entropy_at_298_K_J_mol_K": -182.4, "parting": ["Mo–Cl 2.66 Å, order 0.55", "H–O 1.32 Å, order 0.29"], "forming": ["Mo–O 1.95 Å, order 0.73", "H–Cl 1.46 Å, order 0.63"], "charge_on_the_first_reactants_atoms_e": -0.08, "spin_on_them": 1.0, "structure_Å": "Mo 0.00 0.00 0.00; Cl 0.07 2.28 0.14; Cl 0.85 -0.29 2.02; Cl 2.55 0.06 -0.73; Cl -0.08 -2.27 -0.40; Cl -2.20 0.02 0.34; C -1.73 -0.63 -3.16; H -2.15 0.39 -3.19; H -2.02 -1.15 -4.09; H -2.18 -1.17 -2.31; C -0.23 -0.59 -3.06; H 0.20 -1.60 -2.93; H 0.23 -0.12 -3.94; O 0.21 0.20 -1.93; H 1.51 0.23 -1.73"}], "lowest_complexes_found": [{"what": "the reactants' complex", "enthalpy_over_the_free_reactants_at_298_K_kJ_mol": {"ωB97M-V": -74.0, "PW6B95-D3(BJ)": -70.3, "PBE0-D3(BJ)": -67.8, "r²SCAN-D4": -71.1, "range": "6.2 kJ/mol, 9% of their mean size", "signs": "agree"}, "entropy_at_298_K_J_mol_K": -165.8, "parting": ["Mo–Cl 2.31 Å, order 1.05", "H–O 0.97 Å, order 0.93"], "forming": ["Mo–O 2.27 Å, order 0.31", "H–Cl 2.51 Å, order 0.02"], "charge_on_the_first_reactants_atoms_e": -0.19, "spin_on_them": 1.0}]}], "rates": {"°C": [100, 200, 300, 400], "log10_rate_constant_cm3_per_molecule_and_s": {"ωB97M-V": [-15.1, -15.1, -15.1, -15.1], "PW6B95-D3(BJ)": [-15.4, -15.4, -15.3, -15.2], "PBE0-D3(BJ)": [-14.6, -14.8, -14.8, -14.8], "r²SCAN-D4": [-13.2, -13.6, -13.8, -14.0], "range": [2.2, 1.8, 1.5, 1.2]}, "ωB97M-V_log10_chance_per_collision": [-5.7, -5.7, -5.7, -5.7], "ωB97M-V_limited_at_300_°C_by": "a saddle", "ωB97M-V_tunnelling_factor_at_the_highest_saddle": [1.0, 1.0, 1.0, 1.0]}, "run_times": ["search over shapes, conformers and spins, with the learned potential OrbMol-v2, 4 runs (2 to 13 atoms): 10 to 40 s each on 4 vCPUs (AMD EPYC, Intel Xeon).", "ωB97X-D3(BJ) relaxations and vibrations, and single points in four functionals, in PySCF (6 atoms): 1,621 s on 16 vCPUs (AMD EPYC).", "ωB97X-D3(BJ) relaxations and vibrations, and single points in four functionals, in PySCF, 2 runs (2 to 9 atoms): 8 to 112 s each on 4 vCPUs (AMD EPYC, Intel Xeon).", "ωB97X-D3(BJ) relaxations and vibrations, and single points in four functionals, in PySCF (13 atoms): 7,398 s on 8 vCPUs (AMD EPYC).", "search for a reaction's path, with the learned potential OrbMol-v2, 2 runs (15 atoms): 373 to 395 s each on 16 vCPUs (AMD EPYC).", "ωB97X-D3(BJ) saddle search and vibrations, and single points in four functionals, in PySCF (15 atoms): 1,935 s on 16 vCPUs (AMD EPYC).", "ωB97X-D3(BJ) relaxation of a complex, its vibrations, and single points in four functionals, in PySCF (15 atoms): 3,115 s on 16 vCPUs (AMD EPYC).", "CCSD(T) in a triple-zeta basis, and MP2 in that and a quadruple-zeta one, in PySCF (6 atoms): 2,445 s on 16 vCPUs (AMD EPYC).", "CCSD(T) in a triple-zeta basis, and MP2 in that and a quadruple-zeta one, in PySCF, 2 runs (2 to 9 atoms): 4 to 73 s each on 4 vCPUs (AMD EPYC, Intel Xeon).", "CCSD(T) in a triple-zeta basis, and MP2 in that and a quadruple-zeta one, in PySCF (13 atoms): 20,686 s on 32 vCPUs (AMD EPYC)."]}